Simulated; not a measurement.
{"property": "nucleation of a metal on a surface: a small cluster, flat against heaped", "metal": "Mg", "atoms": 5, "substrate": "monolayer 1T-PtSe₂", "series": ["Mg clusters on monolayer 1T-PtSe₂, by the number of atoms", "Clusters of 5 atoms on monolayer 1T-PtSe₂, by the metal", "Clusters of 5 Mg atoms, by the substrate"], "slab": "It's one free-standing layer. Its cell has 48 atoms.", "method": "Plane-wave PAW DFT, with a dipole correction, a 2×2 k-mesh and 0.03 eV of Gaussian smearing, from which the energies are extrapolated to none. r²SCAN+rVV10 (cutoff 570 eV) chose the structures. PBEsol (420 eV) and rev-vdW-DF2 (420 eV) relaxed those again wherever they give a value, with no wider search. Each of these has its own lattice constant. In the DFT code each final energy had a search for lower electronic states with collinear spins, which doesn't try every magnetic order. There is no spin–orbit, zero-point or thermal term, and no vibrations were calculated. The free atom is in each method's lowest state, which needn't be the real atom's.", "search": "The learned potentials PET-MAD-S v1.6.0 and PET-OMat-S v1.0.0 (with D3) and a third one relaxed 470 random, grown and altered starts, and any that split or came within 4.3 Å of its periodic image was dropped. r²SCAN+rVV10 at 450 eV on a 1×1 k-mesh shifted off Γ began to relax 25 of their low structures, and went on with 9, of which 5 had the full settings. A potential also chose some of the relaxations' steps, but every structure here ends on DFT's own forces (at most 0.06 eV/Å, or 0.08 in the other relaxed methods).", "definitions": "A cluster is heaped if an atom sits on top of others, or stands over 1.2 Å above one and clearly further from the slab, so an upright one counts. Any other is called flat, and can be tilted, puckered or even three-dimensional. Either may be a saddle. One under which a bond of the slab has parted counts apart, as reacted. Reactions, alloying and defects weren't searched for. But for their difference, the energies are of the lower of flat and heaped, and a positive binding is a gain.", "known_errors": "This method missed our own marks against measurements. In r²SCAN+rVV10, dimers' binding on metals had a median error of 47% (0.09 eV; always guessing the measured median gives 34%), too strong in 6 of 14, with the right sign in 10 of 11 changes over 0.1 eV. Lone atoms' binding, nearly all on metals, had a median error of 26% (0.53 eV; always guessing the measured median gives 15%), too strong in 21 of 26, with the right sign in 48 of 62 changes over 0.1 eV. Whether the flat cluster of six is the lower gave the observed wetting in 50 of 59 pairs, and wrongly said 'wets' in 9 and 'does not wet' in 0, while guessing that metals alone are wetted gets 50. No nitride, silica or passivated face was among these. A search of twice the effort from another seed, on 25 random pairs of this sort, ended over 0.1 eV lower for 8 of 129 structures and as much higher for 1 (by at most 1.2 eV, or 11% of that one's binding against free atoms). It found 6 forms that the first hadn't, and missed 3. With a denser mesh (and a metal one layer thicker) or a wider sheet, the binding per atom of 12 clusters of four against free atoms moved by at most 0.09 eV (2%). Heaped less flat moved by at most 0.11 eV (10% of its mean size), but for one case whose new search missed the lowest heap, by 2.0 eV.", "doubts": ["Some of these results are doubtful; see the notes after them."], "note": "Its flat form's atoms differ in height by 1.9 Å, so that form isn't a level layer.", "energies_eV": {"heaped less flat, for the whole cluster (positive if flat is lower)": {"r²SCAN+rVV10": 0.03, "PBEsol": 0.15}, "binding per atom, against lone adatoms": {"r²SCAN+rVV10": 0.25, "PBEsol": 0.18, "rev-vdW-DF2": 0.11}, "binding of the last atom, against a lone adatom": {"r²SCAN+rVV10": 0.36, "PBEsol": 0.36, "rev-vdW-DF2": 0.17}, "energy per atom over the bulk metal": {"r²SCAN+rVV10": 0.58, "PBEsol": 0.57, "rev-vdW-DF2": 0.45}, "binding per atom, against free atoms": {"r²SCAN+rVV10": 1.24, "PBEsol": 1.14, "rev-vdW-DF2": 0.92}, "binding against two clusters, of 3 and 2 atoms": {"r²SCAN+rVV10": 0.95, "PBEsol": 0.63, "rev-vdW-DF2": 0.46}}, "agreement_on_the_sign": {"heaped less flat, for the whole cluster (positive if flat is lower)": "too close to tell, as a value is within 0.05 eV of zero", "binding per atom, against lone adatoms": "all 3 methods agree"}, "changes_of_form": ["In rev-vdW-DF2 the heaped cluster fell apart."], "reacted_over_the_lowest_intact_in_r²SCAN+rVV10_eV": -5.99, "structures_in_r²SCAN+rVV10": {"surface_cell_ang": [[14.74, 0.0], [7.37, 12.76]], "flat": {"shape": "three-dimensional", "raised_atoms": 0, "distances_between_neighbours_ang": [2.88, 2.88, 3.0, 3.07, 3.07, 3.14], "each_atom's_nearest_in_the_slab_ang": ["Se 2.93", "Se 2.53, Se 2.64, Se 2.64, Pt 2.81", "Se 2.74, Se 2.74", "Se 2.57, Se 2.65, Se 2.82", "Se 2.57, Se 2.65, Se 2.82"], "heights_over_the_clean_slab's_highest_atom_but_H_ang": [3.34, 1.39, 2.09, 1.78, 1.78], "largest_move_of_a_slab_atom_but_H_ang": 0.53, "bader_charge_e": 4.46, "atoms'_Hirshfeld_moments_muB": [0.0, 0.0, 0.0, 0.0, 0.0], "moment_of_the_cell_muB": 1.0, "work_function_eV": 3.78, "binding_within_the_cluster_lifted_off_and_frozen_eV": 1.39, "binding_of_that_frozen_cluster_to_the_slab_eV": 4.79, "distance_to_its_periodic_image_ang": 10.1, "atoms_from_its_middle_ang": ["Mg -0.30 -0.17 1.27", "Mg -2.43 -1.40 -0.69", "Mg 2.06 1.19 0.01", "Mg 1.48 -1.81 -0.29", "Mg -0.82 2.19 -0.29"], "nearest_slab_atoms_ang": ["Se -0.41 -0.24 -1.66", "Se 1.19 -3.66 -2.06", "Se -2.57 2.86 -2.06", "Se -2.62 -3.63 -2.10", "Se -4.45 -0.45 -2.10", "Se 1.15 2.93 -1.90", "Se 3.11 -0.47 -1.90", "Pt -2.65 -1.53 -3.49", "Pt 1.19 -1.45 -3.32", "Pt -0.66 1.76 -3.32"]}, "heaped": {"shape": "three-dimensional", "raised_atoms": 1, "distances_between_neighbours_ang": [2.87, 2.87, 2.99, 3.45, 3.45, 3.76, 3.76, 3.77], "each_atom's_nearest_in_the_slab_ang": ["Se 2.55, Se 2.58, Se 2.79, Pt 2.87", "Se 3.88", "Se 2.66, Se 2.77, Se 2.77", "Se 2.55, Se 2.58, Se 2.79, Pt 2.87", "Se 2.53, Se 2.53, Se 2.72, Pt 2.89"], "heights_over_the_clean_slab's_highest_atom_but_H_ang": [1.28, 3.38, 1.52, 1.28, 1.92], "largest_move_of_a_slab_atom_but_H_ang": 0.68, "atoms'_Hirshfeld_moments_muB": [0.0, 0.0, 0.0, 0.0, 0.0], "moment_of_the_cell_muB": 0.0, "highest_filled_and_lowest_empty_level_on_the_mesh_from_the_vacuum_eV": [-3.97, -3.75], "binding_within_the_cluster_lifted_off_and_frozen_eV": 1.68, "binding_of_that_frozen_cluster_to_the_slab_eV": 4.48, "distance_to_its_periodic_image_ang": 10.0, "atoms_from_its_middle_ang": ["Mg -0.90 1.65 -0.60", "Mg -0.43 -0.25 1.51", "Mg -2.46 -1.42 -0.36", "Mg 0.98 -1.61 -0.60", "Mg 2.80 1.62 0.04"], "nearest_slab_atoms_ang": ["Se 1.15 2.98 -1.31", "Se 3.15 -0.49 -1.31", "Se -2.72 2.64 -2.14", "Se 0.93 -3.67 -2.14", "Se -0.91 -0.53 -2.33", "Se 4.73 2.73 -1.52", "Se -4.59 -0.53 -1.89", "Se -2.75 -3.71 -1.89", "Pt -0.86 1.64 -3.47", "Pt 0.99 -1.57 -3.47", "Pt 2.82 1.63 -2.85", "Pt -2.89 -1.67 -3.40"]}, "reacted": {"shape": "three-dimensional", "distances_between_neighbours_ang": [2.9, 3.04, 3.14, 3.22, 3.22, 3.31, 3.33], "each_atom's_nearest_in_the_slab_ang": ["Se 2.56, Se 2.66, Pt 2.68, Se 2.75, Pt 2.94", "Se 2.48, Pt 2.56, Pt 2.61, Se 2.66, Se 2.66", "Se 2.56, Se 2.63, Se 2.65, Se 2.69, Pt 2.77, Pt 2.89", "Se 2.44, Se 2.53, Se 2.54", "Se 2.49, Pt 2.66, Pt 2.77, Se 2.80, Se 2.82"], "heights_over_the_clean_slab's_highest_atom_but_H_ang": [0.8, 0.47, 0.44, 2.91, 0.72], "slab_bonds_parted": {"Pt–Se": 7}, "largest_move_of_a_slab_atom_but_H_ang": 2.85, "bader_charge_e": 8.2, "atoms'_Hirshfeld_moments_muB": [0.0, 0.0, 0.0, 0.0, 0.0], "moment_of_the_cell_muB": 0.0, "highest_filled_and_lowest_empty_level_on_the_mesh_from_the_vacuum_eV": [-4.69, -4.31], "distance_to_its_periodic_image_ang": 8.9, "atoms_from_its_middle_ang": ["Mg 1.23 -0.43 -0.27", "Mg -0.57 -2.99 -0.60", "Mg -2.06 -0.14 -0.63", "Mg -0.16 0.98 1.85", "Mg 1.56 2.59 -0.35"], "nearest_slab_atoms_ang": ["Se 2.26 1.18 1.58", "Se -0.80 -1.42 1.30", "Se -1.21 2.21 -0.11", "Se 3.35 -1.56 -1.17", "Pt -2.38 -2.49 -2.33", "Pt 1.36 -2.54 -2.31", "Se -2.01 -0.22 -3.28", "Se -2.49 -4.74 -1.14", "Pt 1.26 3.79 -2.71", "Se 1.37 -4.75 -1.08", "Pt 0.07 1.09 -2.15", "Se -4.33 -1.49 -1.15", "Pt -4.10 0.70 -2.30", "Se 3.10 4.79 -1.22", "Se -0.51 -3.49 -3.60", "Pt 3.16 0.61 -2.49", "Pt -0.54 -5.74 -2.44", "Se -0.51 4.99 -1.37", "Se 1.28 -0.45 -3.61"]}}, "lone_adatom": {"binding_against_the_free_atom_eV": {"r²SCAN+rVV10": 0.99, "PBEsol": 0.96, "rev-vdW-DF2": 0.81}, "in_r²SCAN+rVV10": {"each_atom's_nearest_in_the_slab_ang": ["Se 2.60, Se 2.60, Se 2.60"], "heights_over_the_clean_slab's_highest_atom_but_H_ang": [1.56], "largest_move_of_a_slab_atom_but_H_ang": 0.15, "bader_charge_e": 1.26, "atoms'_Hirshfeld_moments_muB": [0.0], "moment_of_the_cell_muB": 0.0, "highest_filled_and_lowest_empty_level_on_the_mesh_from_the_vacuum_eV": [-4.33, -3.99]}}, "free_atom's_unpaired_electrons": {"r²SCAN+rVV10": 0.0, "PBEsol": 0.0, "rev-vdW-DF2": 0.0, "HSE06+D3(BJ)": 0.0}, "bulk_metal_cohesive_energy_eV": {"r²SCAN+rVV10": 1.82, "PBEsol": 1.72, "rev-vdW-DF2": 1.37}, "clean_slab_in_r²SCAN+rVV10": {"band_edges_from_the_vacuum_on_a_3x3_mesh_through_Gamma_eV": [-5.95, -4.36]}, "other_runs": "Those of the lone adatom, the clean slab and the other references are in this pair's record of two atoms, and each smaller cluster's in its own.", "notes_on_the_results": {"doubts": ["With 3, 4 and 5 Mg a reacted structure lies lower in r²SCAN+rVV10, so the intact ones that the energies use are only metastable.", "The program questioned the state or energy of the flat cluster of 4 in HSE06+D3(BJ) (excitonic_instability) and the heaped cluster of 4 in HSE06+D3(BJ) (excitonic_instability)."]}, "run_times": ["relaxations with a learned potential, and not DFT, 5 runs (53 atoms): 1 to 24 s each on one shared H100.", "search for a cluster's structures on the learned potential PET-MAD-S v1.6.0 (53 atoms): 205 s on 8 vCPUs (Intel Xeon).", "search for a cluster's structures on the learned potential PET-OMat-S v1.0.0 (53 atoms): 181 s on 8 vCPUs (Intel Xeon).", "r²SCAN+rVV10 points of a first look at a cluster, in the DFT code, 12 runs (53 atoms): 11 to 19 s each on one H100.", "r²SCAN+rVV10 points of a first look at a cluster (first steps chosen on PET-MAD-S v1.6.0, corrected to them), in the DFT code, 7 runs (53 atoms): 19 to 33 s each on one H100.", "r²SCAN+rVV10 points of a first look at a cluster (first steps chosen on PET-OMat-S v1.0.0, corrected to them), in the DFT code, 6 runs (53 atoms): 17 to 20 s each on one H100.", "r²SCAN+rVV10 points that relax a cluster (first steps chosen on PET-MAD-S v1.6.0, corrected to them), in the DFT code, 3 runs (53 atoms): 26 to 29 s each on one H100.", "r²SCAN+rVV10 points that relax a cluster (first steps chosen on PET-OMat-S v1.0.0, corrected to them), in the DFT code, 4 runs (53 atoms): 15 to 27 s each on one H100.", "r²SCAN+rVV10 points that relax a cluster, in the DFT code, 2 runs (53 atoms): 12 to 18 s each on one H100.", "r²SCAN+rVV10 points that relax a cluster, with the search for lower states (first steps chosen on PET-MAD-S v1.6.0, corrected to them), in the DFT code, 2 runs (53 atoms): 53 to 57 s each on one H100.", "r²SCAN+rVV10 points that relax a cluster, with the search for lower states (first steps chosen on PET-OMat-S v1.0.0, corrected to them), in the DFT code, 2 runs (53 atoms): 45 to 49 s each on one H100.", "r²SCAN+rVV10 points that relax a cluster, with the search for lower states, in the DFT code (53 atoms): 58 s on one H100.", "PBEsol points that relax a cluster, with the search for lower states (first steps chosen on PET-OMat-S v1.0.0, corrected to them), in the DFT code (53 atoms): 31 s on one H100.", "rev-vdW-DF2 points that relax a cluster, with the search for lower states (first steps chosen on PET-OMat-S v1.0.0, corrected to them), in the DFT code (53 atoms): 35 s on one H100.", "r²SCAN+rVV10 single points of a cluster lifted off its slab, with the search for lower states, in the DFT code, 2 runs (5 atoms): 11 to 13 s each on one H100.", "PBEsol points that relax a cluster, with the search for lower states, in the DFT code (53 atoms): 18 s on one H100.", "rev-vdW-DF2 points that relax a cluster, with the search for lower states, in the DFT code (53 atoms): 25 s on one H100."]}